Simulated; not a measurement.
{"material": "I-42m NiSi₃P₄(101) on P6₃/mmc MnTe(10-12)", "family": "junctions of semiconductors and insulators", "design": {"substrate": "MnTe", "film": "NiSi3P4", "fit": 1}, "method": "One abrupt interface between two stoichiometric slabs in vacuum, at 0 K, with the film strained to the substrate. Indices are on the axes of each space group's standard setting. Each crystal was relaxed beforehand in r²SCAN+rVV10 in VASP. The learned potential PET-MAD ranked its faces and endings, and with D3 chose the arrangement, and but for magnetic metals and some other magnets set the film's thinning and inner displacements and each slab's far face, which DFT holds as they are. r²SCAN+rVV10 in our DFT code (PAW, 480 eV, dipole correction) relaxed up to 6 Å on each side of the interface, and the same atoms of each slab alone, for up to three pairs of endings. The values are those of the pair with the highest work of separation less the cost of its two cuts, which is the potential's less what the bare slabs gain in DFT. Band edges are those of the unstrained bulk crystals in HSE06, plus any spin–orbit shift from r²SCAN in VASP, lined up by the atoms' potentials in each slab's middle, and followed to the interface along any field there.", "check_against_measurements": {"summary": "The valence offsets were compared with published measurements on 103 pairs, whatever face was measured, and the conduction offsets on 40, many of them derived from measured gaps. They were 0.91 and 0.93 eV off (root mean square). Half of the valence offsets were within 0.38 eV, but 19 missed by over 1 eV, and the worst by 3.9 eV. Sorted afterwards, those with a face that is said to be made neutral by a partly filled plane, or with a warning of a field, did no better than predicting no change, and those with a gap of over 6 eV were about 1.2 eV off. The work and the dipole are unchecked. About a fifth of the library was added after this comparison: most of its magnets, ordered alloys and semimetals, every crystal of over 24 atoms, and those with Pr, Nd or a noble gas.", "properties": {"valence offset": {"bar": "missed, with a mean error in a change of 0.92 eV, against a bar of 0.35 and 1.76 for predicting no change", "least_change_taken_as_resolved": "0.95 eV"}, "conduction offset": {"bar": "missed, with a mean error in a change of 0.70 eV, against a bar of 0.35 and 1.42 for predicting no change", "least_change_taken_as_resolved": "0.95 eV"}}}, "known_limit": "Our DFT code often warns that a k-mesh, which is shifted off Γ, lacks the crystal's symmetry. For 107 bulk crystals with that warning, the HSE06 gaps were within 0.1 eV of VASP's. Its effect on the slabs is untested.", "warnings": ["HSE06 can miss a magnet's gap by over 1 eV. It makes those of iron(III)'s and chromium(III)'s oxides too wide, and those of manganese(II)'s compounds too narrow.", "Nothing tests how far the two crystals would react in time, or whether this interface could be grown. Other faces, endings or oxygen contents can give very different values."], "caution": "Some of these results are doubtful; see the notes after them.", "substrate": {"formula": "MnTe", "space_group": "P6_3/mmc", "lattice_lengths_A": [4.113, 4.113, 6.571], "face": "(10-12)", "cells_in_the_ending": 1, "outer_planes_before_relaxing": "Te, Mn₂ at 0.4 Å, Te at 0.8 Å, Te at 2.4 Å", "on_the_relaxed_bare_face": "each element's outermost atom lies at a depth of 0.0 Å for Te and 0.6 Å for Mn", "space_group_note": "The group is that without the spins. The cell was relaxed in a magnetic order of lower symmetry.", "hse06_gap_eV": 1.07, "r2scan_rvv10_gap_without_spin_orbit_coupling_eV": 0.75, "spin_orbit_coupling_included": true, "bare_ionisation_energy_eV": 4.63, "bare_electron_affinity_eV": 3.57}, "film": {"formula": "NiSi3P4", "space_group": "I-42m", "lattice_lengths_A": [5.155, 5.155, 10.338], "face": "(101)", "cells_in_the_ending": 2, "outer_planes_before_relaxing": "Si, P₂ at 0.6 Å, Si₂ at 1.2 Å, P₂ at 1.7 Å", "on_the_relaxed_bare_face": "each element's outermost atom lies at a depth of 0.0 Å for P, 0.7 Å for Si and 2.1 Å for Ni", "note": "The lattice lengths are the unstrained crystal's, and the bare levels the strained film's.", "hse06_gap_eV": 0.91, "r2scan_rvv10_gap_without_spin_orbit_coupling_eV": 0.42, "spin_orbit_coupling_included": false, "bare_ionisation_energy_eV": 5.46, "bare_electron_affinity_eV": 4.55}, "fit": "4 cells of NiSi₃P₄(101) on 3 of MnTe(10-12), with [010] along [4-2-2-3], in 119.6 Å² and 280 atoms; the film is strained by +2.9% and −2.5% in the plane and −0.3% along its normal", "values": {"valence_offset_eV": -0.28, "conduction_offset_eV": -0.43, "work_of_separation_J_per_m2": 1.06, "shortest_distance_across_A": 2.38, "interface_dipole_eV": 0.55, "alignment": "staggered (type II), with the lower conduction edge in NiSi₃P₄ and the higher valence edge in MnTe"}, "standard_errors": {"work_of_separation_J_per_m2": 0.11, "valence_offset_eV": 0.02, "conduction_offset_eV": 0.02, "interface_dipole_eV": 0.08, "shortest_distance_across_A": 0.03}, "definitions": {"valence_offset_eV": "The film's valence edge less the substrate's.", "conduction_offset_eV": "The film's conduction edge less the substrate's.", "work_of_separation_J_per_m2": "The energy to part the interface into two relaxed slabs, with the film still strained.", "shortest_distance_across_A": "The shortest distance between an atom of the substrate and one of the film.", "interface_dipole_eV": "How far joining raises the film's levels against the substrate's, from where a common vacuum level puts them.", "standard_errors": "Rough allowances for tied endings, a field in a slab, charge in r²SCAN's bands or a semimetal's gap on the k-mesh. They aren't statistical, and leave out the method's own error."}, "search": ["the learned potential PET-MAD, with D3's dispersion, relaxed 32 placings of 2 pairs of endings, and has a work of separation of 0.90 J/m² for this one", "MnTe ends, before relaxing and in one cell of its face, in Te, Mn₂ at 0.4 Å, Te at 0.8 Å, Te at 2.4 Å", "NiSi₃P₄(101) is made neutral by a partly filled outer plane, and ends, before relaxing and in 2 cells of its face, in Si, P₂ at 0.6 Å, Si₂ at 1.2 Å, P₂ at 1.7 Å", "the potential has no spin, and was given Mg in place of Mn"], "other_endings": ["in the same DFT with NiSi₃P₄ ending in Ni, P₂ at 0.6 Å, Si₂ at 1.2 Å, P₂ at 1.7 Å, which ranks 0.05 J/m² behind: valence offset −0.24 eV, conduction offset −0.39 eV, dipole +0.70 eV and work of separation 0.84 J/m², with a bare ionisation energy of 5.57 eV for NiSi₃P₄ and P–Mn nearest across (its joined cell's furthest atom, of Te, moved 1.73 Å; less sure, for a rearranged joined cell, a rearranged bare slab and the start of a reaction or of mixing)", "another pair of endings ties with the first, in this ranking or in the potential's alone, so its values could have come first"], "bonding": "shortest distance across 2.38 Å (P–Mn, the film's atom first); contacts within 1.17 times their covalent radii and 0.7 Å of both atoms' shortest: P–Mn 5.0 per nm² at 2.38–2.55 Å, Si–Te 2.5 per nm² at 2.49–2.69 Å, Si–Mn 0.8 per nm² at 2.69 Å", "magnetism": ["bulk MnTe is antiferromagnetic, with 4.3 µB on Mn, which came lowest from 6 collinear starts in VASP's r²SCAN before it was relaxed, by 33 meV for each magnetic atom; longer and non-collinear orders weren't tried, and the real crystal's may differ", "in our DFT code's spheres, which differ from VASP's, its magnetic atoms nearest the interface have 4.0 µB on Mn, against 4.3 µB on Mn at the bare face; inside the slab they have 4.4 µB on Mn", "MnTe's cells are counted as magnetic ones, and its slab's moments needn't cancel", "MnTe's spin–orbit shifts are for one arbitrary direction of its spins", "with spins started as in the bulk, the joined cell has 1.9 µB, and its parts 0.0"], "moments_of_the_structures_atoms_bohr_magnetons": [-0.03, 4.4, -4.45, -0.0, 0.01, 4.43, -4.4, -0.01, 0.0, 4.37, -4.37, -0.0, 0.0, 4.36, -4.35, -0.0, 0.0, 4.35, -4.35, 0.0, -0.0, 4.35, -4.35, -0.0, -0.0, 4.35, -4.36, 0.0, -0.01, 4.38, -4.39, 0.0, 0.01, 4.38, -4.34, -0.01, 0.01, 4.2, -4.18, 0.06, -0.03, 4.4, -4.45, -0.0, 0.01, 4.43, -4.4, -0.01, 0.0, 4.37, -4.37, -0.0, 0.0, 4.36, -4.35, -0.0, -0.0, 4.35, -4.35, 0.0, -0.0, 4.35, -4.35, 0.0, 0.0, 4.35, -4.36, -0.0, -0.0, 4.37, -4.35, -0.01, 0.0, 4.38, -4.38, -0.01, -0.01, 4.0, -4.2, 0.01, -0.03, 4.4, -4.45, -0.0, 0.01, 4.43, -4.4, -0.01, 0.0, 4.37, -4.37, -0.0, 0.0, 4.36, -4.35, -0.0, 0.0, 4.35, -4.35, 0.0, -0.0, 4.35, -4.35, -0.0, -0.0, 4.35, -4.36, 0.0, -0.0, 4.35, -4.39, -0.0, -0.0, 4.36, -4.34, 0.01, -0.02, 4.24, -4.29, -0.01, -0.0, -0.15, 0.0, 0.01, 0.0, 0.02, 0.05, -0.02, 0.24, 0.0, 0.0, -0.0, -0.0, 0.0, 0.03, 0.0, 0.0, 0.01, 0.01, 0.0, 0.0, 0.0, 0.01, 0.0, 0.01, 0.0, 0.01, 0.0, -0.0, 0.0, 0.0, 0.0, 0.0, 0.0, 0.0, 0.0, 0.0, 0.0, 0.0, 0.0, 0.0, 0.0, 0.0, 0.0, 0.0, 0.0, 0.0, 0.0, 0.0, 0.0, 0.0, -0.0, -0.0, 0.0, 0.0, 0.0, 0.01, 0.0, -0.0, 0.0, -0.0, -0.01, 0.01, 0.0, -0.0, -0.0, -0.0, 0.0, 0.0, -0.04, 0.0, 0.0, 0.08, -0.0, -0.01, -0.01, 0.0, 0.03, -0.0, 0.0, 0.0, 0.3, 0.0, 0.01, 0.0, -0.01, 0.03, -0.01, 0.66, 0.02, -0.0, 0.01, -0.0, -0.0, 0.03, 0.0, -0.0, -0.0, 0.0, 0.0, 0.0, 0.0, 0.01, 0.0, 0.01, 0.0, 0.01, 0.0, -0.0, 0.0, 0.0, 0.0, 0.0, 0.0, 0.0, 0.0, 0.0, 0.0, 0.0, 0.0, 0.0, 0.0, 0.0, 0.0, -0.0, -0.0, 0.0, 0.0, 0.0, 0.0, 0.0, 0.0, -0.0, 0.0, 0.0, -0.0, 0.0, -0.0, 0.0, 0.0, 0.0, -0.0, -0.0, 0.0, -0.0, 0.0, 0.01, 0.0, 0.0, 0.0, 0.03, -0.49, 0.25, 0.02, -0.01, 0.02, -0.01, -0.06, 0.04, -0.01], "structure": {"cell_A": [[4.113, 9.691, 0.0], [-12.338, 0.0, 0.0], [0.0, 0.0, 61.44]], "symbols": "Te Mn Mn Te Te Mn Mn Te Te Mn Mn Te Te Mn Mn Te Te Mn Mn Te Te Mn Mn Te Te Mn Mn Te Te Mn Mn Te Te Mn Mn Te Te Mn Mn Te Te Mn Mn Te Te Mn Mn Te Te Mn Mn Te Te Mn Mn Te Te Mn Mn Te Te Mn Mn Te Te Mn Mn Te Te Mn Mn Te Te Mn Mn Te Te Mn Mn Te Te Mn Mn Te Te Mn Mn Te Te Mn Mn Te Te Mn Mn Te Te Mn Mn Te Te Mn Mn Te Te Mn Mn Te Te Mn Mn Te Te Mn Mn Te Te Mn Mn Te Si P P Si Si P P Ni Ni P P Si Si P P Si Si P P Si Si P P Ni Ni P P Si Si P P Si Si P P Si Si P P Ni Ni P P Si Si P P Si Si P P Si Si P P Ni Ni P P Si Si P P Si Si P P Si Si P P Ni Ni P P Si Si P P Si Si P P Si Si P P Ni Ni P P Si Si P P Si Si P P Si Si P P Ni Ni P P Si Si P P Si Si P P Si Si P P Ni Ni P P Si Si P P Si Si P P Si Si P P Ni Ni P P Si Si P P Si Si P P Si Si P P Ni Ni P P Si Si P P Si", "substrate_atoms": 120, "positions_from_the_learned_potential_A": [[-6.17, 2.89, 6.87], [-6.17, 5.64, 7.68], [-8.22, 1.05, 7.51], [-6.17, 8.47, 7.63], [-4.11, 5.33, 9.56], [-8.22, 8.21, 9.84], [-6.17, 3.22, 9.81], [-8.22, 1.31, 10.38], [-6.17, 7.89, 12.06], [-6.17, 1.06, 12.47], [-8.23, 5.9, 12.47], [-6.17, 3.92, 12.87], [-4.11, 0.82, 14.48], [-8.23, 3.68, 14.88], [-6.17, 8.52, 14.88], [-8.23, 6.54, 15.28], [-6.17, 3.43, 16.89], [-6.17, 6.29, 17.3], [-8.23, 1.45, 17.3], [-6.17, 9.15, 17.7], [-4.11, 6.05, 19.31], [-8.23, 8.91, 19.71], [-6.17, 4.07, 19.71], [-8.23, 2.08, 20.11], [-6.17, 8.67, 21.72], [-6.17, 1.84, 22.13], [-8.23, 6.68, 22.13], [-6.17, 4.7, 22.53], [-4.11, 1.6, 24.14], [-8.23, 4.46, 24.54], [-6.17, 9.3, 24.54], [-8.21, 7.31, 25.03], [-6.13, 4.1, 26.7], [-6.15, 7.02, 27.16], [-8.26, 2.14, 26.98], [-6.19, 0.17, 27.4], [-4.09, 6.61, 29.2], [-3.86, 9.55, 29.59], [-6.29, 4.72, 29.54], [-8.55, 2.92, 29.95], [-2.05, 2.89, 6.87], [-2.06, 5.64, 7.68], [-4.11, 1.05, 7.51], [-2.06, 8.47, 7.63], [0.0, 5.33, 9.56], [-4.11, 8.21, 9.84], [-2.06, 3.22, 9.81], [-4.11, 1.31, 10.38], [-2.06, 7.89, 12.06], [-2.06, 1.06, 12.47], [-4.11, 5.9, 12.47], [-2.06, 3.92, 12.87], [-0.0, 0.82, 14.48], [-4.11, 3.68, 14.88], [-2.06, 8.52, 14.88], [-4.11, 6.54, 15.28], [-2.06, 3.43, 16.89], [-2.06, 6.29, 17.3], [-4.11, 1.45, 17.3], [-2.06, 9.15, 17.7], [-0.0, 6.05, 19.31], [-4.11, 8.91, 19.71], [-2.06, 4.07, 19.71], [-4.11, 2.08, 20.11], [-2.06, 8.67, 21.72], [-2.06, 1.84, 22.13], [-4.11, 6.68, 22.13], [-2.06, 4.7, 22.53], [-0.0, 1.6, 24.14], [-4.11, 4.46, 24.54], [-2.06, 9.3, 24.54], [-4.12, 7.28, 25.0], [-2.03, 4.06, 26.84], [-2.11, 6.98, 27.12], [-4.08, 2.01, 27.05], [-2.01, 0.24, 27.69], [-0.02, 6.83, 29.22], [0.07, 8.77, 31.21], [-1.93, 4.81, 29.7], [-5.07, 1.54, 30.47], [-10.28, 2.89, 6.87], [2.05, 5.64, 7.68], [0.0, 1.05, 7.51], [2.06, 8.47, 7.63], [-8.22, 5.33, 9.56], [0.0, 8.21, 9.84], [-10.28, 3.22, 9.81], [0.0, 1.31, 10.38], [2.06, 7.89, 12.06], [-10.28, 1.06, 12.47], [0.0, 5.9, 12.47], [-10.28, 3.92, 12.87], [-8.23, 0.82, 14.48], [0.0, 3.68, 14.88], [2.06, 8.52, 14.88], [0.0, 6.54, 15.28], [-10.28, 3.43, 16.89], [2.06, 6.29, 17.3], [0.0, 1.45, 17.3], [2.06, 9.15, 17.7], [-8.23, 6.05, 19.31], [0.0, 8.91, 19.71], [-10.28, 4.07, 19.71], [0.0, 2.08, 20.11], [2.06, 8.67, 21.72], [-10.28, 1.84, 22.13], [0.0, 6.68, 22.13], [-10.28, 4.7, 22.53], [-8.23, 1.6, 24.14], [0.0, 4.46, 24.54], [2.06, 9.3, 24.54], [-0.01, 7.3, 25.04], [-10.34, 4.19, 26.6], [2.09, 7.15, 27.15], [0.03, 2.02, 26.96], [-10.25, 0.19, 27.72], [-8.21, 6.82, 29.23], [-8.28, 9.54, 30.18], [1.84, 4.76, 29.37], [-0.07, 2.74, 30.51], [0.2, 9.6, 53.67], [-11.82, 1.01, 53.93], [-5.45, 1.18, 54.57], [-1.57, 0.63, 53.3], [-6.89, 1.03, 52.91], [-0.46, 7.53, 52.74], [-8.55, 2.52, 52.93], [-2.6, 6.65, 52.36], [-10.69, 1.93, 52.39], [0.77, 3.83, 51.69], [-3.3, 8.73, 51.76], [0.71, 8.26, 50.97], [-5.49, 8.31, 51.21], [-4.4, 0.59, 50.54], [-10.57, 0.64, 50.64], [-6.51, 0.06, 49.96], [-0.29, 0.05, 49.96], [-1.24, 1.98, 49.24], [-7.42, 2.07, 49.32], [-1.32, 6.39, 48.78], [-9.55, 1.55, 48.78], [-2.43, 8.31, 48.22], [-10.66, 3.47, 48.22], [-4.43, 7.85, 47.61], [-0.32, 3.0, 47.61], [-3.31, 0.02, 47.07], [-9.48, 0.02, 47.07], [-1.33, 9.29, 46.49], [-7.5, 9.29, 46.49], [-6.44, 1.59, 45.99], [-0.28, 1.59, 45.99], [-8.51, 1.06, 45.33], [-0.29, 5.91, 45.33], [-1.24, 7.87, 44.7], [-9.46, 3.02, 44.7], [-3.37, 7.36, 44.18], [0.74, 2.51, 44.18], [-4.48, 9.28, 43.62], [-0.37, 4.43, 43.62], [-6.48, 8.81, 43.01], [-0.31, 8.81, 43.01], [-5.36, 0.99, 42.48], [-11.53, 0.99, 42.48], [-7.49, 0.56, 41.89], [-1.32, 0.56, 41.89], [-8.49, 2.56, 41.39], [-0.27, 7.4, 41.39], [-10.56, 2.03, 40.73], [-2.33, 6.87, 40.73], [-3.29, 8.83, 40.1], [0.83, 3.99, 40.1], [-5.42, 8.32, 39.58], [0.75, 8.32, 39.58], [-10.64, 0.55, 39.02], [-4.47, 0.55, 39.02], [-0.3, 0.09, 38.42], [-6.47, 0.09, 38.42], [-7.4, 1.95, 37.88], [-1.24, 1.95, 37.88], [-9.53, 1.52, 37.29], [-1.31, 6.37, 37.29], [-10.59, 3.48, 36.87], [-2.28, 8.39, 36.79], [-0.29, 2.95, 36.12], [-4.37, 7.89, 36.18], [-9.45, 0.14, 35.5], [-3.26, 0.17, 35.4], [-7.49, 9.35, 34.96], [-1.27, 9.23, 34.9], [-0.3, 1.65, 34.28], [-6.56, 1.47, 34.21], [-0.32, 5.48, 33.59], [-8.66, 0.92, 33.58], [-9.51, 3.01, 33.29], [-1.04, 7.68, 33.28], [0.56, 3.42, 32.92], [-3.14, 7.04, 32.9], [-2.18, 5.0, 32.27], [-4.03, 8.97, 32.05], [-6.19, 9.43, 32.13], [-1.85, 4.75, 53.67], [-9.77, 5.85, 53.93], [-3.39, 6.03, 54.57], [0.49, 5.47, 53.3], [-4.83, 5.88, 52.91], [-2.51, 2.68, 52.74], [-6.5, 7.37, 52.93], [-4.66, 1.81, 52.36], [-8.63, 6.77, 52.39], [2.83, 8.67, 51.69], [-5.36, 3.89, 51.76], [-1.35, 3.41, 50.97], [-7.55, 3.47, 51.21], [-2.35, 5.43, 50.54], [-8.52, 5.49, 50.64], [-4.45, 4.91, 49.96], [1.77, 4.89, 49.96], [0.81, 6.82, 49.24], [-5.36, 6.91, 49.32], [-3.38, 1.55, 48.78], [-7.49, 6.39, 48.78], [-4.49, 3.47, 48.22], [-8.6, 8.31, 48.22], [-6.49, 3.0, 47.61], [1.74, 7.85, 47.61], [-1.25, 4.87, 47.07], [-7.42, 4.87, 47.07], [-3.38, 4.44, 46.49], [-9.55, 4.44, 46.49], [-4.39, 6.44, 45.99], [1.78, 6.44, 45.99], [-6.46, 5.91, 45.33], [-2.34, 1.06, 45.33], [-3.29, 3.02, 44.7], [-7.41, 7.87, 44.7], [-5.43, 2.51, 44.18], [2.8, 7.36, 44.18], [-6.54, 4.43, 43.62], [1.69, 9.28, 43.62], [-8.54, 3.97, 43.01], [-2.37, 3.97, 43.01], [-3.3, 5.83, 42.48], [-9.47, 5.83, 42.48], [-5.43, 5.4, 41.89], [0.74, 5.4, 41.89], [-6.44, 7.4, 41.39], [-2.32, 2.56, 41.39], [-8.5, 6.87, 40.73], [-4.39, 2.03, 40.73], [-5.34, 3.99, 40.1], [2.88, 8.83, 40.1], [-7.47, 3.48, 39.58], [-1.31, 3.48, 39.58], [-8.58, 5.4, 39.02], [-2.41, 5.4, 39.02], [1.75, 4.93, 38.42], [-4.41, 4.93, 38.42], [-5.35, 6.8, 37.88], [0.82, 6.8, 37.88], [-7.48, 6.37, 37.29], [-3.37, 1.52, 37.29], [-8.55, 8.36, 36.77], [-4.46, 3.46, 36.85], [1.72, 7.82, 36.05], [-6.48, 2.89, 36.05], [-7.43, 4.9, 35.57], [-1.21, 4.92, 35.58], [-9.56, 4.37, 35.08], [-3.35, 4.41, 35.15], [1.69, 6.25, 34.34], [-4.43, 6.32, 34.59], [-2.26, 1.05, 33.67], [-6.4, 5.85, 33.98], [-7.16, 7.76, 33.42], [-3.14, 3.12, 33.31], [-9.24, 7.12, 32.69], [-5.31, 2.73, 32.64], [2.33, 9.14, 32.08], [-6.21, 4.71, 32.15], [-8.45, 4.61, 32.02]], "relaxed_positions_A": [[-6.17, 2.89, 6.87], [-6.17, 5.64, 7.68], [-8.22, 1.05, 7.51], [-6.17, 8.47, 7.63], [-4.11, 5.33, 9.56], [-8.22, 8.21, 9.84], [-6.17, 3.22, 9.81], [-8.22, 1.31, 10.38], [-6.17, 7.89, 12.06], [-6.17, 1.06, 12.47], [-8.23, 5.9, 12.47], [-6.17, 3.92, 12.87], [-4.11, 0.82, 14.48], [-8.23, 3.68, 14.88], [-6.17, 8.52, 14.88], [-8.23, 6.54, 15.28], [-6.17, 3.43, 16.89], [-6.17, 6.29, 17.3], [-8.23, 1.45, 17.3], [-6.17, 9.15, 17.7], [-4.11, 6.05, 19.31], [-8.23, 8.91, 19.71], [-6.17, 4.07, 19.71], [-8.23, 2.08, 20.11], [-6.17, 8.67, 21.72], [-6.17, 1.84, 22.13], [-8.23, 6.68, 22.13], [-6.17, 4.7, 22.53], [-4.11, 1.6, 24.14], [-8.23, 4.46, 24.54], [-6.17, 9.3, 24.54], [-8.21, 7.31, 25.0], [-6.12, 4.11, 26.68], [-6.14, 7.05, 27.1], [-8.25, 2.14, 26.92], [-6.2, 0.17, 27.33], [-4.06, 6.62, 29.11], [-3.86, 9.52, 29.46], [-6.3, 4.89, 29.49], [-8.44, 3.02, 29.8], [-2.05, 2.89, 6.87], [-2.06, 5.64, 7.68], [-4.11, 1.05, 7.51], [-2.06, 8.47, 7.63], [0.0, 5.33, 9.56], [-4.11, 8.21, 9.84], [-2.06, 3.22, 9.81], [-4.11, 1.31, 10.38], [-2.06, 7.89, 12.06], [-2.06, 1.06, 12.47], [-4.11, 5.9, 12.47], [-2.06, 3.92, 12.87], [0.0, 0.82, 14.48], [-4.11, 3.68, 14.88], [-2.06, 8.52, 14.88], [-4.11, 6.54, 15.28], [-2.06, 3.43, 16.89], [-2.06, 6.29, 17.3], [-4.11, 1.45, 17.3], [-2.06, 9.15, 17.7], [0.0, 6.05, 19.31], [-4.11, 8.91, 19.71], [-2.06, 4.07, 19.71], [-4.11, 2.08, 20.11], [-2.06, 8.67, 21.72], [-2.06, 1.84, 22.13], [-4.11, 6.68, 22.13], [-2.06, 4.7, 22.53], [0.0, 1.6, 24.14], [-4.11, 4.46, 24.54], [-2.06, 9.3, 24.54], [-4.12, 7.28, 24.98], [-2.02, 4.09, 26.8], [-2.07, 6.98, 27.08], [-4.08, 2.04, 26.97], [-2.0, 0.28, 27.55], [0.06, 6.88, 29.23], [0.09, 8.78, 31.25], [-1.86, 4.88, 29.61], [-5.07, 1.44, 30.4], [-10.28, 2.89, 6.87], [2.05, 5.64, 7.68], [0.0, 1.05, 7.51], [2.06, 8.47, 7.63], [-8.22, 5.33, 9.56], [0.0, 8.21, 9.84], [-10.28, 3.22, 9.81], [0.0, 1.31, 10.38], [2.06, 7.89, 12.06], [-10.28, 1.06, 12.47], [0.0, 5.9, 12.47], [-10.28, 3.92, 12.87], [-8.23, 0.82, 14.48], [0.0, 3.68, 14.88], [2.06, 8.52, 14.88], [0.0, 6.54, 15.28], [-10.28, 3.43, 16.89], [2.06, 6.29, 17.3], [0.0, 1.45, 17.3], [2.06, 9.15, 17.7], [-8.23, 6.05, 19.31], [0.0, 8.91, 19.71], [-10.28, 4.07, 19.71], [0.0, 2.08, 20.11], [2.06, 8.67, 21.72], [-10.28, 1.84, 22.13], [0.0, 6.68, 22.13], [-10.28, 4.7, 22.53], [-8.23, 1.6, 24.14], [0.0, 4.46, 24.54], [2.06, 9.3, 24.54], [-0.0, 7.3, 25.01], [-10.34, 4.2, 26.55], [2.08, 7.21, 27.11], [0.03, 2.05, 26.9], [-10.23, 0.23, 27.64], [-8.18, 6.92, 29.11], [-8.2, 9.61, 30.17], [1.92, 4.83, 29.26], [0.02, 2.81, 30.39], [0.19, 9.57, 53.61], [-11.84, 0.98, 53.86], [-5.46, 1.16, 54.51], [-1.58, 0.6, 53.23], [-6.9, 1.01, 52.85], [-0.47, 7.5, 52.68], [-8.57, 2.5, 52.86], [-2.62, 6.63, 52.29], [-10.7, 1.9, 52.33], [0.76, 3.8, 51.62], [-3.32, 8.71, 51.7], [0.7, 8.23, 50.91], [-5.51, 8.28, 51.14], [-4.41, 0.56, 50.48], [-10.58, 0.62, 50.58], [-6.52, 0.03, 49.89], [-0.3, 0.02, 49.9], [-1.26, 1.95, 49.18], [-7.43, 2.04, 49.26], [-1.34, 6.37, 48.71], [-9.56, 1.52, 48.71], [-2.44, 8.29, 48.15], [-10.67, 3.44, 48.15], [-4.45, 7.82, 47.55], [-0.33, 2.98, 47.55], [-3.32, -0.01, 47.01], [-9.49, -0.01, 47.01], [-1.34, 9.26, 46.42], [-7.51, 9.26, 46.42], [-6.46, 1.56, 45.93], [-0.29, 1.56, 45.93], [-8.52, 1.04, 45.27], [-0.3, 5.88, 45.27], [-1.25, 7.84, 44.64], [-9.48, 2.99, 44.64], [-3.38, 7.33, 44.12], [0.73, 2.49, 44.12], [-4.49, 9.25, 43.55], [-0.38, 4.41, 43.55], [-6.49, 8.79, 42.95], [-0.32, 8.79, 42.95], [-5.37, 0.96, 42.41], [-11.54, 0.96, 42.41], [-7.5, 0.53, 41.82], [-1.33, 0.53, 41.82], [-8.5, 2.53, 41.33], [-0.28, 7.37, 41.33], [-10.57, 2.0, 40.67], [-2.35, 6.85, 40.67], [-3.3, 8.8, 40.04], [0.81, 3.96, 40.04], [-5.43, 8.3, 39.52], [0.74, 8.3, 39.52], [-10.65, 0.53, 38.96], [-4.48, 0.53, 38.96], [-0.31, 0.06, 38.35], [-6.48, 0.06, 38.35], [-7.42, 1.92, 37.82], [-1.25, 1.92, 37.82], [-9.55, 1.5, 37.23], [-1.32, 6.34, 37.23], [-10.61, 3.46, 36.78], [-2.31, 8.37, 36.71], [-0.32, 2.94, 36.06], [-4.41, 7.87, 36.09], [-9.46, 0.15, 35.39], [-3.27, 0.15, 35.33], [-7.52, 9.34, 34.93], [-1.28, 9.22, 34.83], [-0.32, 1.64, 34.21], [-6.58, 1.46, 34.15], [-0.34, 5.49, 33.5], [-8.68, 0.91, 33.46], [-9.52, 3.02, 33.21], [-1.03, 7.7, 33.16], [0.55, 3.44, 32.85], [-3.14, 7.07, 32.74], [-2.16, 5.01, 32.11], [-4.08, 9.0, 31.88], [-6.24, 9.44, 31.99], [-1.87, 4.73, 53.61], [-9.78, 5.83, 53.86], [-3.4, 6.0, 54.51], [0.47, 5.45, 53.23], [-4.84, 5.85, 52.85], [-2.53, 2.66, 52.68], [-6.51, 7.34, 52.86], [-4.67, 1.78, 52.29], [-8.65, 6.75, 52.33], [2.81, 8.64, 51.62], [-5.37, 3.86, 51.7], [-1.36, 3.39, 50.91], [-7.56, 3.44, 51.14], [-2.36, 5.41, 50.48], [-8.53, 5.46, 50.58], [-4.46, 4.88, 49.89], [1.75, 4.86, 49.9], [0.8, 6.8, 49.18], [-5.38, 6.89, 49.26], [-3.39, 1.52, 48.71], [-7.51, 6.37, 48.71], [-4.5, 3.44, 48.15], [-8.61, 8.29, 48.15], [-6.5, 2.98, 47.55], [1.72, 7.82, 47.55], [-1.27, 4.84, 47.01], [-7.44, 4.84, 47.01], [-3.4, 4.41, 46.42], [-9.57, 4.41, 46.42], [-4.4, 6.41, 45.93], [1.77, 6.41, 45.93], [-6.47, 5.88, 45.27], [-2.36, 1.04, 45.27], [-3.31, 2.99, 44.64], [-7.42, 7.84, 44.64], [-5.44, 2.49, 44.12], [2.79, 7.33, 44.12], [-6.55, 4.41, 43.55], [1.68, 9.25, 43.55], [-8.55, 3.94, 42.95], [-2.38, 3.94, 42.95], [-3.31, 5.8, 42.41], [-9.48, 5.8, 42.41], [-5.44, 5.38, 41.82], [0.72, 5.38, 41.82], [-6.45, 7.37, 41.33], [-2.34, 2.53, 41.33], [-8.52, 6.85, 40.67], [-4.4, 2.0, 40.67], [-5.36, 3.96, 40.04], [2.87, 8.8, 40.04], [-7.49, 3.45, 39.52], [-1.32, 3.45, 39.52], [-8.6, 5.37, 38.96], [-2.43, 5.37, 38.96], [1.74, 4.91, 38.35], [-4.43, 4.91, 38.35], [-5.36, 6.77, 37.82], [0.81, 6.77, 37.82], [-7.49, 6.34, 37.23], [-3.38, 1.5, 37.23], [-8.56, 8.34, 36.71], [-4.45, 3.46, 36.76], [1.7, 7.81, 36.0], [-6.5, 2.89, 35.99], [-7.43, 4.9, 35.47], [-1.22, 4.92, 35.48], [-9.56, 4.38, 35.01], [-3.36, 4.4, 35.03], [1.66, 6.25, 34.28], [-4.38, 6.33, 34.46], [-2.29, 0.99, 33.52], [-6.39, 5.89, 33.87], [-7.18, 7.82, 33.35], [-3.16, 3.14, 33.16], [-9.24, 7.12, 32.64], [-5.35, 2.69, 32.53], [2.35, 9.14, 31.9], [-6.26, 4.7, 32.04], [-8.53, 4.66, 31.92]], "largest_force_eV_per_A": 0.049}, "notes_on_the_results": {"warnings": ["Alone, the slab of NiSi₃P₄ carries a field, by which its bare levels were moved 0.13 eV.", "Alone, the slab of NiSi₃P₄ has states deep in its gap, as a face that isn't fully reconstructed does. Its bare levels, the dipole and the work may therefore be far from a real surface's, and so may the line-up where the crystals hardly bond.", "The joined cell has rearranged, moving an atom of Mn in MnTe by 2.1 Å and an atom of P in NiSi₃P₄ by 2.0 Å, and another search could end elsewhere.", "The crystals have begun to react or mix, and the values include that. These atoms have lost at least half of their shortest bonds to their own crystal, and are bonded to the other: 1 Mn of MnTe (from Te to P).", "Alone, the slab of NiSi₃P₄ has rearranged, moving an atom of P by 1.9 Å, much as in the joined cell. Its bare levels are that slab's, and the work is measured against it."]}, "run_times": ["structure search with the learned potential PET-MAD and D3 (280 atoms): 864 s on 16 vCPUs (AMD EPYC).", "r²SCAN+rVV10 potentials and edges of a bulk crystal in our DFT code, 2 runs (4 to 8 atoms): 6 to 7 s each on 16 vCPUs (AMD EPYC, Intel Xeon).", "HSE06 band edges of a bulk crystal in our DFT code, 2 runs (4 to 8 atoms): 8 to 14 s each on 16 vCPUs (AMD EPYC).", "r²SCAN+rVV10 relaxation of a slab in our DFT code, 4 runs (280 atoms): 1,136 to 3,851 s each on 60 vCPUs (Intel Xeon).", "r²SCAN+rVV10 single point of a slab in our DFT code, 2 runs (280 atoms): 468 to 982 s each on 60 vCPUs (Intel Xeon).", "r²SCAN+rVV10 relaxation of a slab in our DFT code, 3 runs (120 to 160 atoms): 300 to 1,419 s each on 16 vCPUs (Intel Xeon).", "r²SCAN+rVV10 single point of a slab in our DFT code, 3 runs (120 to 160 atoms): 111 to 576 s each on 16 vCPUs (Intel Xeon)."]}